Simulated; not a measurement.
{"formula": "Fr3CuF6", "space_group": "P-1", "property": "Bader charges", "method": {"name": "r²SCAN, with Bader's analysis of the density", "program": "our DFT code", "known_error": "In our tests on over 100 crystals, our DFT code's and VASP's mean charges of an element differed by 0.01 e in the median, and by about 0.3 e at most, in perchlorates, where our DFT code's match a calculation with all the electrons."}, "notes": ["A Bader charge is not an oxidation state: in a salt it's usually smaller, and in an alloy it also counts how the atoms share the space.", "Our own script averages the atoms' charges, and gives any maximum of the density on a bond between two like atoms of a non-metal or metalloid to those atoms.", "The values leave out spin–orbit coupling.", "The remaining notes are on the crystal's structure and ground state.", "Nearly all the compounds of Fr from which the hull is built are copies of like elements' compounds, so a missing competing phase is likelier than usual.", "With spin–orbit coupling a gap in r²SCAN is usually too narrow, so it needn't be nearer the real one than the gap without.", "r²SCAN can choose the wrong magnetic order, or give one to a crystal that really has none."], "caution": "The crystal's structure or ground state is in some doubt; see the notes after the results.", "values": {"mean_charges_e": {"Fr": 0.94, "Cu": 1.74, "F": -0.76}, "mean_basin_volumes_Å3": {"Fr": 38.3, "Cu": 7.1, "F": 15.5}}, "structure": {"cell": {"a": 6.684, "b": 6.698, "c": 6.721, "alpha": 60.65, "beta": 60.5, "gamma": 60.4}, "sites": [["Fr", "1a", 0, 0, 0], ["Fr", "2i", 0.2493, 0.2514, 0.2527], ["Cu", "1h", 0.5, 0.5, 0.5], ["F", "2i", 0.2795, 0.7058, 0.322], ["F", "2i", 0.3021, 0.6707, 0.7271], ["F", "2i", 0.3201, 0.2814, 0.6871]], "relaxed_in": "r²SCAN", "starting_structure": "a guess, made by putting other elements into another crystal's structure, with its cell estimated from like compounds, by learned potentials and a fit to DFT's volumes"}, "ground_state": {"method": "r²SCAN", "program": "our DFT code", "energy_above_hull_meV_per_atom": 0, "magnetic_order": "antiferromagnetic"}, "notes_on_the_results": {"notes": ["The remaining notes are on the crystal's structure and ground state.", "Without a U, the gap in r²SCAN of a compound with moments on an open d shell can be several times too narrow."]}, "run_times": {"this_property": ["Our DFT code, r²SCAN single point with Bader charges (20 atoms, 108 k-points, spin-polarised): 55 s on 16 vCPUs (Intel Xeon)."]}}